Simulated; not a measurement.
{"formula": "Zr2Ti3Rh", "space_group": "R-3m", "property": "magnetic ground state among collinear orders", "method": {"name": "r²SCAN", "program": "dft", "known_error": "On metals with no moment on V to Ni or in an f shell in our tests, it told rightly whether a magnet has a net moment or is an antiferromagnet in 4 of 7, gave moments to 7 of 18 that have no magnetic order, and made weak magnets' moments several times too large. Its competing phases and elements may have used any of our builds. Put on one zero, their energies agreed within 0.13 meV per atom in nine of ten, but about one magnetic run in fifty ended in another state."}, "values": {"magnetic_order": "none", "kind_of_order_is_decided_in_this_method": true, "net_moment_μB_per_formula_unit": 0.0}, "structure": {"cell": {"a": 5.623, "c": 12.04}, "sites": [["Zr", "6c", 0, 0, 0.3759], ["Ti", "9d", 0.5, 0, 0.5], ["Rh", "3a", 0, 0, 0]], "relaxed_in": "r²SCAN", "starting_structure": "a guess, made by putting other elements into another crystal's structure, and relaxing or resizing it with learned potentials"}, "ground_state": {"method": "r²SCAN", "program": "dft", "energy_above_hull_meV_per_atom": 0}, "notes_on_the_results": {"notes": ["No lower state came from starting with parallel or opposed spins."]}}